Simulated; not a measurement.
{"series": "Reactions with SiF4 in the gas: exchange of ligands, by its Si–F, at a precursor's CH3", "what_changes": "the precursor, which may be a fragment of one or the product of its earlier exchanges, and may never have been made", "about": "These values are gathered from the members' own records, and the series may have further members that aren't given here. A pair of members is compared in the methods that have both. The methods disagree on it if two put it in opposite orders, each by more than any stated margin, and it's otherwise too close to tell if one is within that margin. Signs are counted likewise. A percentage is null where the mean size is within the margin. Agreement between methods doesn't show that they're right.", "quantities": [{"quantity": "the reaction's enthalpy at 298 K, in kJ/mol", "methods_and_checks": ["Single points in def2-TZVPD in PySCF, on ωB97X-D3(BJ) structures (or in a few cases ωB97X-V's) that the learned potential OrbMol-v2 proposed, with harmonic thermal terms. Each is one reaction of free molecules in the gas, which was listed by rule, and the pair may react faster in another way. Against measurements on small molecules, ωB97M-V missed three of our five marks. Its reaction enthalpies are off by 7 kJ/mol on average (8%) in 27 cases with no transition metal, which passed, and by 20 (24%) in 14 with one, which missed. Its 16 rates of abstraction are off threefold on average, which passed. Its 12 other rates are off twentyfold, and their changes between like cases by 106%, which missed. The worst are its only two of transition metals: Ti(NMe2)4 with NH3 is ten million times too slow, for no known reason, and Fe(CO)4 with H2, which changes spin, 20,000 times too fast. Its 20 activation energies are off by 7 kJ/mol (42%), which missed. In that order CCSD(T), which lacks that Ti case, is off by 6%, 16%, elevenfold, eightfold and 21%. Four more cases have no calculated rate. Nearly all the rates are of silanes and germanes, and none is of Mo, W, Ru, Rh or Ir, nor of an exchange between centres, a silylation, an addition to an oxo or a transfer of O."], "members": [{"member": "Al(CH3)2Cl + SiF4 → Al(CH3)ClF + SiF3CH3", "ωB97M-V": -57.3, "PW6B95-D3(BJ)": -57.4, "PBE0-D3(BJ)": -57.1, "r²SCAN-D4": -56.4}, {"member": "AlH(CH3)2 + SiF4 → AlH(CH3)F + SiF3CH3", "ωB97M-V": -69.3, "PW6B95-D3(BJ)": -69.4, "PBE0-D3(BJ)": -68.9, "r²SCAN-D4": -67.3}, {"member": "Ga(CH3)3 + SiF4 → Ga(CH3)2F + SiF3CH3", "ωB97M-V": -2.7, "PW6B95-D3(BJ)": -4.8, "PBE0-D3(BJ)": -4.8, "r²SCAN-D4": -3.3}, {"member": "In(CH3)3 + SiF4 → In(CH3)2F + SiF3CH3", "ωB97M-V": 8.9, "PW6B95-D3(BJ)": 6.0, "PBE0-D3(BJ)": 5.5, "r²SCAN-D4": 4.5}], "agreement": {"margin": 4.0, "all methods": {"on_each_member's_sign": {"agree": 3, "disagree": 0, "too_close_to_tell": 1}, "on_each_pair's_order": {"agree": 6, "disagree": 0}}, "PW6B95-D3(BJ) against ωB97M-V": {"on_each_member's_sign": {"agree": 3, "disagree": 0, "too_close_to_tell": 1}, "on_each_pair's_order": {"agree": 6, "disagree": 0}, "mean_difference": -1.3, "mean_absolute_difference_as_percent_of_the_mean_size": 3.8, "mean_absolute_difference_in_changes_between_members_as_percent_of_their_mean_size": 3.6}, "PBE0-D3(BJ) against ωB97M-V": {"on_each_member's_sign": {"agree": 3, "disagree": 0, "too_close_to_tell": 1}, "on_each_pair's_order": {"agree": 6, "disagree": 0}, "mean_difference": -1.23, "mean_absolute_difference_as_percent_of_the_mean_size": 4.4, "mean_absolute_difference_in_changes_between_members_as_percent_of_their_mean_size": 4.7}, "r²SCAN-D4 against ωB97M-V": {"on_each_member's_sign": {"agree": 3, "disagree": 0, "too_close_to_tell": 1}, "on_each_pair's_order": {"agree": 6, "disagree": 0}, "mean_difference": -0.525, "mean_absolute_difference_as_percent_of_the_mean_size": 5.7, "mean_absolute_difference_in_changes_between_members_as_percent_of_their_mean_size": 7.2}}}, {"quantity": "the enthalpy of the fastest path's highest saddle over the free reactants at 298 K, in kJ/mol", "methods_and_checks": ["Single points in def2-TZVPD in PySCF, on ωB97X-D3(BJ) structures (or in a few cases ωB97X-V's) that the learned potential OrbMol-v2 proposed, with harmonic thermal terms. Each is one reaction of free molecules in the gas, which was listed by rule, and the pair may react faster in another way. Against measurements on small molecules, ωB97M-V missed three of our five marks. Its reaction enthalpies are off by 7 kJ/mol on average (8%) in 27 cases with no transition metal, which passed, and by 20 (24%) in 14 with one, which missed. Its 16 rates of abstraction are off threefold on average, which passed. Its 12 other rates are off twentyfold, and their changes between like cases by 106%, which missed. The worst are its only two of transition metals: Ti(NMe2)4 with NH3 is ten million times too slow, for no known reason, and Fe(CO)4 with H2, which changes spin, 20,000 times too fast. Its 20 activation energies are off by 7 kJ/mol (42%), which missed. In that order CCSD(T), which lacks that Ti case, is off by 6%, 16%, elevenfold, eightfold and 21%. Four more cases have no calculated rate. Nearly all the rates are of silanes and germanes, and none is of Mo, W, Ru, Rh or Ir, nor of an exchange between centres, a silylation, an addition to an oxo or a transfer of O."], "members": [{"member": "Al(CH3)2Cl + SiF4 → Al(CH3)ClF + SiF3CH3", "ωB97M-V": 35.8, "PW6B95-D3(BJ)": 33.5, "PBE0-D3(BJ)": 35.4, "r²SCAN-D4": 29.1}, {"member": "AlH(CH3)2 + SiF4 → AlH(CH3)F + SiF3CH3", "ωB97M-V": 26.5, "PW6B95-D3(BJ)": 23.9, "PBE0-D3(BJ)": 26.9, "r²SCAN-D4": 20.7}, {"member": "Ga(CH3)3 + SiF4 → Ga(CH3)2F + SiF3CH3", "ωB97M-V": 65.1, "PW6B95-D3(BJ)": 63.7, "PBE0-D3(BJ)": 66.6, "r²SCAN-D4": 60.9}, {"member": "In(CH3)3 + SiF4 → In(CH3)2F + SiF3CH3", "ωB97M-V": 55.1, "PW6B95-D3(BJ)": 54.3, "PBE0-D3(BJ)": 57.6, "r²SCAN-D4": 48.9}], "agreement": {"margin": 4.0, "all methods": {"on_each_member's_sign": {"agree": 4, "disagree": 0}, "on_each_pair's_order": {"agree": 6, "disagree": 0}}, "PW6B95-D3(BJ) against ωB97M-V": {"on_each_member's_sign": {"agree": 4, "disagree": 0}, "on_each_pair's_order": {"agree": 6, "disagree": 0}, "mean_difference": -1.77, "mean_absolute_difference_as_percent_of_the_mean_size": 3.9, "mean_absolute_difference_in_changes_between_members_as_percent_of_their_mean_size": 4.7}, "PBE0-D3(BJ) against ωB97M-V": {"on_each_member's_sign": {"agree": 4, "disagree": 0}, "on_each_pair's_order": {"agree": 6, "disagree": 0}, "mean_difference": 1.0, "mean_absolute_difference_as_percent_of_the_mean_size": 2.6, "mean_absolute_difference_in_changes_between_members_as_percent_of_their_mean_size": 7.3}, "r²SCAN-D4 against ωB97M-V": {"on_each_member's_sign": {"agree": 4, "disagree": 0}, "on_each_pair's_order": {"agree": 6, "disagree": 0}, "mean_difference": -5.72, "mean_absolute_difference_as_percent_of_the_mean_size": 12.5, "mean_absolute_difference_in_changes_between_members_as_percent_of_their_mean_size": 5.8}}}]}